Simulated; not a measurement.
{"formula": "Mg3Au3Ga8", "space_group": "Immm", "property": "plasma frequency and Fermi velocity", "method": {"name": "r²SCAN", "program": "The DFT code and BoltzTraP2 26.3.1", "known_error": "In our tests on 28 metals, its plasma frequencies missed the measured ones by 13% in the median and were mostly too high, most of all in the magnets Fe and FeSn, at 1.7 and 2.6 times the measured."}, "notes": ["BoltzTraP2 interpolated the bands from 980 irreducible k-points. The sums over the Fermi surface are at 300 K, without spin–orbit coupling. The plasma frequency is Drude's, unscreened. All electrons are taken to have one mean free path λ, which isn't calculated. Correlations that make electrons heavier are left out."], "structure": {"cell": {"a": 4.121, "b": 10.175, "c": 12.034}, "sites": [["Mg", "2a", 0, 0, 0], ["Mg", "4i", 0, 0, 0.3243], ["Au", "2d", 0.5, 0, 0.5], ["Au", "4h", 0, 0.2028, 0.5], ["Ga", "8l", 0, 0.2818, 0.1423], ["Ga", "8l", 0, 0.3787, 0.3384]], "relaxed_in": "r²SCAN", "starting_structure": "a guess, made by putting other elements into a known structure and scaling its cell"}, "values": {"plasma_frequency_eV": 4.64, "rms_fermi_velocity_1e5_m_per_s": 8.58, "resistivity_times_mean_free_path_1e-16_ohm_m2": 21.0, "lowest_plasma_frequency_eV": 4.0, "highest_plasma_frequency_eV": 5.55, "resistivity_times_mean_free_path_along_best_axis_1e-16_ohm_m2": 15.5, "resistivity_times_mean_free_path_along_worst_axis_1e-16_ohm_m2": 26.9}, "ground_state": {"method": "r²SCAN", "program": "dft", "energy_above_hull_meV_per_atom": 99, "magnetic_order": "none"}, "notes_on_the_results": {"notes": ["The plasma frequency is 5.55 eV along a, 4.21 along c and 4.00 along b, with a root mean square of 4.64. On their own k-mesh, these sums have 0.20 states per eV and atom at the Fermi level.", "The resistivity times λ is 15.5 × 10⁻¹⁶ Ω m² along a, 24.1 along c and 26.9 along b, with a harmonic mean of 21.0."]}, "run_times": {"this_property": ["r²SCAN single point with band energies, 7 runs (14 atoms, 192 k-points): from 10 s (bands at 60 k-points) to 47 s (bands at 980 k-points) on 16 vCPUs (AMD EPYC), summing to 2.9 min.", "BoltzTraP2, band interpolation and Boltzmann transport, 4 runs (14 atoms, 8 bands): from 8 s (60 irreducible k-points) to 12 s (980 irreducible k-points) on 4 vCPUs (Intel Xeon), summing to 37 s.", "Together these used 49 vCPU-minutes."]}}